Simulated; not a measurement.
{"material": "Ia-3d Y₃Al₅O₁₂(110) on F-43m NbFeSb(110)", "family": "junctions of semiconductors and insulators", "design": {"substrate": "NbFeSb", "film": "Y3Al5O12", "fit": 1}, "method": "One abrupt interface between two stoichiometric slabs in vacuum, at 0 K, with the film strained to the substrate. Indices are on the axes of each space group's standard setting. Each crystal was relaxed beforehand in r²SCAN+rVV10 in VASP. The learned potential PET-MAD ranked its faces and endings, and with D3 chose the arrangement, and but for magnetic metals and some other magnets set the film's thinning and inner displacements and each slab's far face, which DFT holds as they are. r²SCAN+rVV10 in our DFT code (PAW, 480 eV, dipole correction) relaxed up to 6 Å on each side of the interface, and the same atoms of each slab alone, for up to three pairs of endings. The values are those of the pair with the highest work of separation less the cost of its two cuts, which is the potential's less what the bare slabs gain in DFT. That pair's bare film is then compared, by its shape, with a table, made once beforehand, of the substrates that this library's calculations relaxed for the same cut of its face. Here the most like of them lies clearly above the lowest in a cell that tiles this one, of those with no more paired anions. So the film is also started from that lowest slab, strained to fit, and relaxed and run in the same way as the search's. It ends 0.28 J/m² lower, so the work of separation, the film's bare levels and the dipole are that film's. The field that carries the film's band edges to the interface in the joined cell is still fitted with the search's own film. Band edges are those of the unstrained bulk crystals in HSE06, plus any spin–orbit shift, lined up by the atoms' potentials in each slab's middle, and followed to the interface along any field there. The spin–orbit shifts of NbFeSb and Y₃Al₅O₁₂ are from r²SCAN in VASP.", "check_against_measurements": {"summary": "The valence offsets were compared with published measurements on 103 pairs, whatever face was measured, and the conduction offsets on 40, many of them derived from measured gaps. They were 0.91 and 0.93 eV off (root mean square). Half of the valence offsets were within 0.38 eV, but 19 missed by over 1 eV, and the worst by 3.9 eV. Sorted afterwards, those with a face that is said to be made neutral by a partly filled plane, or with a warning of a field, did no better than predicting no change, and those with a gap of over 6 eV were about 1.2 eV off. The work and the dipole are unchecked. About a fifth of the library was added after this comparison: most of its magnets, ordered alloys and semimetals, every crystal of over 24 atoms, and those with Pr, Nd or a noble gas.", "properties": {"valence offset": {"bar": "missed, with a mean error in a change of 0.92 eV, against a bar of 0.35 and 1.76 for predicting no change", "least_change_taken_as_resolved": "0.95 eV"}, "conduction offset": {"bar": "missed, with a mean error in a change of 0.70 eV, against a bar of 0.35 and 1.42 for predicting no change", "least_change_taken_as_resolved": "0.95 eV"}}}, "known_limit": "Our DFT code often warns that a k-mesh, which is shifted off Γ, lacks the crystal's symmetry. For 107 bulk crystals with that warning, the HSE06 gaps were within 0.1 eV of VASP's. Its effect on the slabs is untested.", "warnings": ["Only those faces of Y₃Al₅O₁₂ that have small cells were tried, so it may have one of lower energy.", "Nothing tests how far the two crystals would react in time, or whether this interface could be grown. Other faces, endings or oxygen contents can give very different values."], "caution": "Some of these results are doubtful; see the notes after them.", "substrate": {"formula": "NbFeSb", "space_group": "F-43m", "lattice_lengths_A": [5.91, 5.91, 5.91], "face": "(110)", "cells_in_the_ending": 1, "outer_planes_before_relaxing": "NbFeSb, NbFeSb at 2.1 Å", "on_the_relaxed_bare_face": "each element's outermost atom lies at a depth of 0.0 Å for Sb, 0.3 Å for Nb and 0.3 Å for Fe", "hse06_gap_eV": 1.26, "r2scan_rvv10_gap_without_spin_orbit_coupling_eV": 0.75, "spin_orbit_coupling_included": true, "bare_ionisation_energy_eV": 4.68, "bare_electron_affinity_eV": 3.42}, "film": {"formula": "Y3Al5O12", "space_group": "Ia-3d", "lattice_lengths_A": [11.98, 11.98, 11.98], "face": "(110)", "cells_in_the_ending": 1, "outer_planes_before_relaxing": "O, YAl at 0.4 Å, O₃ at 1.0 Å, Y₂Al₂O₄ at 1.6 Å (the cut goes through a plane of O₄, and leaves it partly filled, with O)", "on_the_relaxed_bare_face": "each element's outermost atom lies at a depth of 0.0 Å for O, 0.6 Å for Y and 0.7 Å for Al", "note": "The lattice lengths are the unstrained crystal's, and the bare levels the strained film's.", "hse06_gap_eV": 6.25, "r2scan_rvv10_gap_without_spin_orbit_coupling_eV": 5.06, "spin_orbit_coupling_included": true, "bare_ionisation_energy_eV": 7.38, "bare_electron_affinity_eV": 1.13}, "fit": "1 cell of Y₃Al₅O₁₂(110) on 4 of NbFeSb(110), with [1-11] along [1-1-1], in 98.8 Å² and 332 atoms; the film is strained by −1.3% and −1.3% in the plane and +1.0% along its normal", "values": {"valence_offset_eV": -3.56, "conduction_offset_eV": 1.43, "work_of_separation_J_per_m2": 1.8, "shortest_distance_across_A": 1.88, "interface_dipole_eV": -0.86, "alignment": "straddling (type I), with the lower conduction edge in NbFeSb and the higher valence edge in NbFeSb"}, "standard_errors": {}, "definitions": {"valence_offset_eV": "The film's valence edge less the substrate's.", "conduction_offset_eV": "The film's conduction edge less the substrate's.", "work_of_separation_J_per_m2": "The energy to part the interface into two relaxed slabs, with the film still strained.", "shortest_distance_across_A": "The shortest distance between an atom of the substrate and one of the film.", "interface_dipole_eV": "How far joining raises the film's levels against the substrate's, from where a common vacuum level puts them."}, "search": ["the learned potential PET-MAD, with D3's dispersion, relaxed 32 placings, and has a work of separation of 2.13 J/m² for this one, against its own bare slabs", "NbFeSb ends, before relaxing and in one cell of its face, in NbFeSb, NbFeSb at 2.1 Å", "Y₃Al₅O₁₂ ends, before relaxing and in one cell of its face, in O, YAl at 0.4 Å, O₃ at 1.0 Å, Y₂Al₂O₄ at 1.6 Å (the cut goes through a plane of O₄, and leaves it partly filled, with O)"], "other_endings": [], "bonding": "shortest distance across 1.88 Å (O–Nb, the film's atom first); contacts within 1.17 times their covalent radii and 0.7 Å of both atoms' shortest: O–Nb 4.0 per nm² at 1.88–2.16 Å, O–Fe 2.0 per nm² at 2.04–2.19 Å, Al–Fe 2.0 per nm² at 2.29–2.77 Å, Al–Nb 1.0 per nm² at 3.04 Å, Y–Sb 3.0 per nm² at 3.07–3.20 Å, Y–Fe 1.0 per nm² at 3.11 Å", "structure": {"cell_A": [[8.358, 5.91, 0.0], [-8.358, 5.91, 0.0], [0.0, 0.0, 57.6]], "symbols": "Nb Fe Sb Nb Fe Sb Nb Fe Sb Nb Fe Sb Nb Fe Sb Nb Fe Sb Nb Fe Sb Nb Fe Sb Nb Fe Sb Nb Fe Sb Nb Fe Sb Nb Fe Sb Nb Fe Sb Nb Fe Sb Nb Fe Sb Nb Fe Sb Nb Fe Sb Nb Fe Sb Nb Fe Sb Nb Fe Sb Nb Fe Sb Nb Fe Sb Nb Fe Sb Nb Fe Sb Nb Fe Sb Nb Fe Sb Nb Fe Sb Nb Fe Sb Nb Fe Sb Nb Fe Sb Nb Fe Sb Nb Fe Sb Nb Fe Sb Nb Fe Sb Nb Fe Sb Nb Fe Sb Nb Fe Sb Nb Fe Sb Nb Fe Sb Nb Fe Sb Nb Fe Sb Nb Fe Sb Nb Fe Sb Nb Fe Sb O Y Al O O O Y Y Al Al O O O O O O O O Al Al Al Al O O O O O O O O Y Y Al Al O O O O Y Y Al Al O O O O Y Y Al Al O O O O O O O O Al Al Al Al O O O O O O O O Y Y Al Al O O O O Y Y Al Al O O O O Y Y Al Al O O O O O O O O Al Al Al Al O O O O O O O O Y Y Al Al O O O O Y Y Al Al O O O O Y Y Al Al O O O O O O O O Al Al Al Al O O O O O O O O Y Y Al Al O O O O Y Y Al Al O O O O Y Y Al Al O O O O O O O O Al Al Al Al O O O O O O O O Y Y Al Al O O O Y Al O", "substrate_atoms": 132, "positions_from_the_learned_potential_A": [[-4.18, 5.96, 6.96], [-2.09, 7.39, 7.02], [4.18, 3.04, 6.67], [-2.09, 8.87, 8.86], [4.18, 4.49, 8.93], [-2.09, 5.91, 9.0], [-4.18, 5.93, 11.06], [-2.09, 7.4, 11.06], [4.18, 2.97, 11.0], [-2.09, 8.87, 13.12], [4.18, 4.43, 13.12], [6.27, 5.91, 13.12], [-4.18, 5.91, 15.21], [-2.09, 7.39, 15.21], [4.18, 2.96, 15.21], [-2.09, 8.87, 17.3], [4.18, 4.43, 17.3], [-2.09, 5.91, 17.3], [-4.18, 5.91, 19.39], [-2.09, 7.39, 19.39], [4.18, 2.96, 19.39], [-2.09, 8.87, 21.48], [4.18, 4.43, 21.48], [-2.09, 5.91, 21.48], [-4.19, 5.93, 23.59], [-2.09, 7.4, 23.57], [4.17, 2.95, 23.59], [-2.05, 8.88, 25.68], [4.15, 4.41, 25.63], [-2.16, 5.93, 25.72], [-3.35, 5.8, 28.78], [-2.01, 7.41, 27.75], [4.16, 2.96, 27.7], [-0.0, 0.05, 6.96], [2.09, 1.48, 7.02], [-0.0, 3.04, 6.67], [2.09, 2.96, 8.86], [0.0, 4.49, 8.93], [-6.27, 5.91, 9.0], [0.0, 0.02, 11.06], [2.09, 1.49, 11.06], [-0.0, 2.97, 11.0], [2.09, 2.96, 13.12], [-0.0, 4.43, 13.12], [2.09, 5.91, 13.12], [-8.36, 5.91, 15.21], [-6.27, 7.39, 15.21], [0.0, 2.96, 15.21], [2.09, 2.96, 17.3], [0.0, 4.43, 17.3], [-6.27, 5.91, 17.3], [0.0, 0.0, 19.39], [2.09, 1.48, 19.39], [0.0, 2.96, 19.39], [2.09, 2.96, 21.48], [-0.0, 4.43, 21.48], [-6.27, 5.91, 21.48], [-8.33, 5.92, 23.6], [2.08, 1.48, 23.6], [0.02, 2.97, 23.55], [2.02, 2.96, 25.73], [0.04, 4.5, 25.61], [-6.2, 5.95, 25.79], [-0.16, 0.2, 27.59], [1.8, 1.43, 28.08], [-0.14, 3.17, 27.82], [-0.0, 5.96, 6.96], [2.09, 7.39, 7.02], [-0.0, 8.95, 6.67], [2.09, 8.87, 8.86], [0.0, 10.4, 8.93], [2.09, 5.91, 9.0], [0.0, 5.93, 11.06], [2.09, 7.4, 11.06], [-0.0, 8.88, 11.0], [2.09, 8.87, 13.12], [-0.0, 10.34, 13.12], [-6.27, 5.91, 13.12], [0.0, 5.91, 15.21], [2.09, 7.39, 15.21], [-0.0, 8.87, 15.21], [2.09, 8.87, 17.3], [0.0, 10.34, 17.3], [2.09, 5.91, 17.3], [0.0, 5.91, 19.39], [2.09, 7.39, 19.39], [0.0, 8.87, 19.39], [2.09, 8.87, 21.48], [-0.0, 10.34, 21.48], [2.09, 5.91, 21.48], [-0.0, 5.93, 23.6], [2.1, 7.39, 23.56], [0.02, 8.88, 23.58], [2.13, 8.89, 25.71], [0.01, 10.38, 25.64], [2.17, 5.93, 25.71], [0.06, 6.02, 27.65], [2.24, 7.32, 27.88], [0.15, 8.88, 27.78], [4.18, 5.96, 6.96], [-2.09, 1.48, 7.02], [-4.18, 3.04, 6.67], [-2.09, 2.96, 8.86], [-4.18, 4.49, 8.93], [6.27, 5.91, 9.0], [4.18, 5.93, 11.06], [-2.09, 1.49, 11.06], [-4.18, 2.97, 11.0], [-2.09, 2.96, 13.12], [-4.18, 4.43, 13.12], [-2.09, 5.91, 13.12], [4.18, 5.91, 15.21], [-2.09, 1.48, 15.21], [-4.18, 2.96, 15.21], [-2.09, 2.96, 17.3], [-4.18, 4.43, 17.3], [6.27, 5.91, 17.3], [4.18, 5.91, 19.39], [6.27, 7.39, 19.39], [-4.18, 2.96, 19.39], [-2.09, 2.96, 21.48], [-4.18, 4.43, 21.48], [6.27, 5.91, 21.48], [4.15, 5.91, 23.54], [-2.09, 1.49, 23.49], [4.16, 8.86, 23.55], [-2.08, 3.03, 25.54], [-4.2, 4.43, 25.57], [6.19, 5.89, 25.54], [4.27, 6.07, 27.93], [-2.14, 1.56, 27.41], [-4.1, 3.11, 27.76], [3.24, 8.72, 50.93], [-6.45, 6.78, 50.58], [1.99, 9.55, 50.17], [0.49, 10.27, 50.84], [-3.09, 4.76, 50.15], [-0.95, 3.05, 50.23], [-3.17, 2.5, 50.04], [-1.07, 5.2, 49.76], [-2.9, 8.15, 49.54], [-0.85, 10.95, 49.84], [5.83, 5.49, 49.93], [-1.3, 7.72, 49.87], [1.71, 2.56, 49.45], [-5.8, 5.15, 49.4], [-4.28, 7.15, 49.6], [0.1, 0.58, 49.37], [0.64, 6.46, 48.84], [3.91, 6.96, 48.82], [4.54, 5.33, 48.61], [-0.05, 2.38, 48.77], [-4.07, 5.32, 48.73], [-0.03, 8.11, 48.59], [-0.61, 9.93, 48.38], [-3.38, 9.41, 48.47], [-3.94, 3.58, 48.01], [-0.13, 4.1, 47.95], [-1.63, 1.96, 47.83], [-2.42, 5.79, 47.87], [2.82, 4.72, 47.74], [1.68, 8.82, 48.34], [3.12, 2.39, 47.7], [-7.29, 5.4, 47.57], [3.29, 8.17, 47.77], [1.14, 5.29, 47.67], [-5.06, 5.97, 47.14], [1.01, 1.71, 47.11], [-0.67, 7.86, 46.89], [5.15, 5.6, 46.9], [-2.04, 3.8, 46.6], [-1.97, 9.71, 46.46], [-2.01, 6.77, 46.49], [6.39, 6.78, 46.53], [-3.26, 7.9, 46.07], [7.65, 5.66, 46.06], [1.09, 5.87, 45.96], [3.22, 7.69, 46.04], [1.14, 8.19, 45.43], [3.23, 5.26, 45.52], [1.12, 2.33, 45.48], [-5.12, 5.29, 45.52], [1.6, 10.51, 45.49], [2.76, 2.96, 45.45], [-2.42, 1.95, 45.24], [-1.6, 5.66, 45.24], [-0.1, 3.52, 45.1], [-3.92, 4.08, 45.1], [4.95, 4.08, 44.57], [-0.61, 9.43, 44.57], [0.08, 11.19, 44.41], [4.26, 8.24, 44.4], [-4.1, 8.23, 44.4], [0.08, 5.28, 44.4], [-4.79, 6.47, 44.24], [0.77, 1.13, 44.24], [0.26, 7.03, 43.7], [4.08, 6.48, 43.71], [2.58, 8.61, 43.57], [1.76, 4.9, 43.57], [6.94, 5.89, 43.39], [-2.6, 7.63, 43.39], [-0.96, 2.32, 43.33], [-3.06, 5.28, 43.33], [-0.96, 8.24, 43.33], [5.3, 5.27, 43.33], [-0.9, 4.68, 42.87], [-3.11, 2.92, 42.87], [3.45, 2.69, 42.7], [0.89, 10.83, 42.71], [2.17, 6.76, 42.27], [-6.19, 6.76, 42.27], [2.17, 3.81, 42.27], [2.17, 9.71, 42.27], [0.89, 2.69, 41.83], [-4.91, 4.92, 41.83], [5.24, 4.68, 41.66], [-0.9, 8.83, 41.66], [-3.06, 8.23, 41.2], [7.4, 5.28, 41.2], [-3.06, 2.33, 41.21], [-0.96, 5.27, 41.21], [-2.6, 5.88, 41.14], [-1.42, 1.72, 41.14], [1.76, 8.61, 40.96], [2.58, 4.91, 40.96], [4.08, 7.04, 40.83], [0.26, 6.48, 40.83], [0.78, 0.56, 40.29], [-4.8, 7.04, 40.29], [-4.1, 5.28, 40.13], [0.08, 8.23, 40.13], [4.26, 5.28, 40.13], [0.08, 2.32, 40.13], [-0.62, 4.08, 39.96], [-3.41, 3.52, 39.96], [4.44, 3.52, 39.43], [-0.1, 9.99, 39.43], [-1.6, 7.86, 39.29], [5.94, 5.65, 39.29], [-5.6, 4.67, 39.11], [1.58, 2.93, 39.11], [3.22, 8.24, 39.06], [1.12, 5.28, 39.06], [3.22, 2.32, 39.05], [-7.24, 5.28, 39.05], [3.27, 5.88, 38.59], [1.06, 7.64, 38.59], [-0.73, 1.96, 38.43], [-3.29, 5.64, 38.43], [-2.01, 9.71, 37.99], [-2.01, 3.8, 37.99], [6.35, 6.75, 37.99], [-2.01, 6.76, 37.99], [5.07, 7.87, 37.55], [-0.73, 5.64, 37.55], [-7.29, 5.87, 37.39], [-5.08, 7.64, 37.39], [1.12, 2.33, 36.92], [-5.14, 5.28, 36.92], [1.12, 8.23, 36.93], [3.22, 5.28, 36.93], [1.58, 4.67, 36.87], [2.76, 8.84, 36.87], [-2.42, 7.86, 36.68], [6.76, 5.66, 36.68], [-0.1, 9.43, 36.55], [4.44, 4.08, 36.55], [-3.41, 4.08, 36.02], [-0.61, 3.52, 36.02], [0.08, 5.28, 35.85], [-4.1, 8.24, 35.85], [4.26, 8.23, 35.85], [0.08, 11.19, 35.85], [3.57, 6.47, 35.68], [0.77, 7.04, 35.68], [0.25, 1.13, 35.15], [-4.27, 6.47, 35.13], [2.58, 2.71, 35.03], [-6.6, 4.92, 35.04], [-1.4, 5.9, 34.82], [5.74, 7.61, 34.81], [-0.99, 8.21, 34.81], [5.31, 5.29, 34.77], [-0.98, 2.33, 34.77], [-3.02, 5.28, 34.79], [-0.91, 10.59, 34.32], [-3.13, 8.79, 34.28], [3.46, 8.61, 34.16], [0.9, 4.94, 34.14], [-6.23, 6.78, 33.74], [2.21, 6.76, 33.75], [2.19, 9.73, 33.76], [2.16, 3.81, 33.73], [0.89, 8.6, 33.42], [3.45, 4.92, 33.31], [-3.05, 4.67, 33.12], [-0.87, 2.95, 33.14], [-3.08, 2.34, 32.56], [-0.86, 5.23, 32.56], [-3.08, 8.16, 32.62], [7.4, 5.29, 32.66], [5.74, 5.86, 32.56], [-1.42, 7.58, 32.51], [1.76, 2.68, 32.46], [-5.78, 4.96, 32.46], [-4.32, 6.99, 32.16], [0.29, 0.53, 32.26], [0.77, 6.55, 31.67], [3.51, 7.04, 31.71], [4.18, 5.31, 31.57], [0.06, 2.38, 31.54], [-4.07, 5.16, 31.74], [0.19, 8.27, 31.79], [-0.64, 9.9, 31.51], [4.93, 3.49, 31.42], [-4.24, 3.54, 30.95], [0.11, 4.13, 30.94], [-1.62, 2.04, 30.92], [-2.72, 5.6, 30.53], [2.77, 4.67, 30.6], [1.46, 8.92, 30.7], [3.02, 2.5, 30.58], [-7.11, 5.25, 30.52], [3.0, 8.18, 30.4], [1.22, 5.39, 30.34], [-5.15, 6.29, 29.28], [1.13, 1.63, 30.06], [5.06, 5.72, 29.88], [-2.03, 9.73, 29.75], [6.4, 6.92, 29.63], [7.66, 5.6, 29.48]], "relaxed_positions_A": [[-4.18, 5.96, 6.96], [-2.09, 7.39, 7.02], [4.18, 3.04, 6.67], [-2.09, 8.87, 8.86], [4.18, 4.49, 8.93], [-2.09, 5.91, 9.0], [-4.18, 5.93, 11.06], [-2.09, 7.4, 11.06], [4.18, 2.97, 11.0], [-2.09, 8.87, 13.12], [4.18, 4.43, 13.12], [6.27, 5.91, 13.12], [-4.18, 5.91, 15.21], [-2.09, 7.39, 15.21], [4.18, 2.96, 15.21], [-2.09, 8.87, 17.3], [4.18, 4.43, 17.3], [-2.09, 5.91, 17.3], [-4.18, 5.91, 19.39], [-2.09, 7.39, 19.39], [4.18, 2.96, 19.39], [-2.09, 8.87, 21.48], [4.18, 4.43, 21.48], [-2.09, 5.91, 21.48], [-4.2, 5.92, 23.58], [-2.09, 7.4, 23.57], [4.16, 2.95, 23.57], [-2.09, 8.87, 25.66], [4.16, 4.38, 25.66], [-2.18, 5.93, 25.68], [-3.29, 5.67, 28.86], [-2.08, 7.32, 27.78], [4.16, 2.86, 27.67], [-0.0, 0.05, 6.96], [2.09, 1.48, 7.02], [-0.0, 3.04, 6.67], [2.09, 2.96, 8.86], [0.0, 4.49, 8.93], [-6.27, 5.91, 9.0], [0.0, 0.02, 11.06], [2.09, 1.49, 11.06], [-0.0, 2.97, 11.0], [2.09, 2.96, 13.12], [0.0, 4.43, 13.12], [2.09, 5.91, 13.12], [-8.36, 5.91, 15.21], [-6.27, 7.39, 15.21], [0.0, 2.96, 15.21], [2.09, 2.96, 17.3], [0.0, 4.43, 17.3], [-6.27, 5.91, 17.3], [0.0, 0.0, 19.39], [2.09, 1.48, 19.39], [0.0, 2.96, 19.39], [2.09, 2.96, 21.48], [0.0, 4.43, 21.48], [-6.27, 5.91, 21.48], [-8.35, 5.92, 23.6], [2.07, 1.48, 23.62], [0.01, 2.97, 23.55], [2.02, 2.96, 25.72], [0.04, 4.52, 25.62], [-6.22, 5.94, 25.79], [-0.16, 0.21, 27.58], [1.81, 1.44, 28.12], [-0.15, 3.15, 27.81], [-0.0, 5.96, 6.96], [2.09, 7.39, 7.02], [-0.0, 8.95, 6.67], [2.09, 8.87, 8.86], [0.0, 10.4, 8.93], [2.09, 5.91, 9.0], [0.0, 5.93, 11.06], [2.09, 7.4, 11.06], [-0.0, 8.88, 11.0], [2.09, 8.87, 13.12], [0.0, 10.34, 13.12], [-6.27, 5.91, 13.12], [0.0, 5.91, 15.21], [2.09, 7.39, 15.21], [0.0, 8.87, 15.21], [2.09, 8.87, 17.3], [0.0, 10.34, 17.3], [2.09, 5.91, 17.3], [0.0, 5.91, 19.39], [2.09, 7.39, 19.39], [0.0, 8.87, 19.39], [2.09, 8.87, 21.48], [0.0, 10.34, 21.48], [2.09, 5.91, 21.48], [-0.0, 5.94, 23.58], [2.09, 7.4, 23.58], [-0.0, 8.88, 23.57], [2.09, 8.89, 25.66], [-0.02, 10.38, 25.65], [2.19, 5.92, 25.7], [0.05, 5.96, 27.6], [2.24, 7.24, 27.92], [0.1, 8.8, 27.73], [4.18, 5.96, 6.96], [-2.09, 1.48, 7.02], [-4.18, 3.04, 6.67], [-2.09, 2.96, 8.86], [-4.18, 4.49, 8.93], [6.27, 5.91, 9.0], [4.18, 5.93, 11.06], [-2.09, 1.49, 11.06], [-4.18, 2.97, 11.0], [-2.09, 2.96, 13.12], [-4.18, 4.43, 13.12], [-2.09, 5.91, 13.12], [4.18, 5.91, 15.21], [-2.09, 1.48, 15.21], [-4.18, 2.96, 15.21], [-2.09, 2.96, 17.3], [-4.18, 4.43, 17.3], [6.27, 5.91, 17.3], [4.18, 5.91, 19.39], [6.27, 7.39, 19.39], [-4.18, 2.96, 19.39], [-2.09, 2.96, 21.48], [-4.18, 4.43, 21.48], [6.27, 5.91, 21.48], [4.16, 5.91, 23.53], [-2.1, 1.49, 23.52], [4.16, 8.87, 23.54], [-2.09, 3.03, 25.54], [-4.23, 4.42, 25.6], [6.17, 5.89, 25.56], [4.25, 5.99, 27.95], [-2.13, 1.59, 27.43], [-4.18, 2.99, 27.67], [3.28, 8.69, 50.95], [-6.41, 6.75, 50.6], [2.02, 9.52, 50.19], [0.53, 10.24, 50.86], [-3.06, 4.73, 50.17], [-0.92, 3.03, 50.25], [-3.13, 2.47, 50.06], [-1.03, 5.17, 49.77], [-2.86, 8.12, 49.55], [-0.81, 10.92, 49.86], [5.86, 5.47, 49.95], [-1.27, 7.69, 49.88], [1.74, 2.53, 49.47], [-5.76, 5.12, 49.42], [-4.25, 7.12, 49.61], [0.14, 0.55, 49.39], [0.67, 6.43, 48.86], [3.95, 6.94, 48.84], [4.58, 5.31, 48.63], [-0.01, 2.35, 48.78], [-4.03, 5.29, 48.75], [0.01, 8.09, 48.61], [-0.58, 9.9, 48.39], [-3.35, 9.38, 48.48], [-3.9, 3.55, 48.02], [-0.09, 4.07, 47.97], [-1.59, 1.93, 47.85], [-2.38, 5.76, 47.89], [2.86, 4.7, 47.76], [1.72, 8.8, 48.36], [3.15, 2.37, 47.72], [-7.25, 5.37, 47.58], [3.33, 8.14, 47.79], [1.17, 5.26, 47.69], [-5.03, 5.94, 47.16], [1.05, 1.68, 47.12], [-0.63, 7.83, 46.91], [5.19, 5.57, 46.92], [-2.0, 3.77, 46.61], [-1.94, 9.68, 46.48], [-1.97, 6.74, 46.51], [6.43, 6.75, 46.55], [-3.22, 7.87, 46.09], [7.69, 5.63, 46.07], [1.12, 5.84, 45.97], [3.25, 7.67, 46.06], [1.18, 8.16, 45.45], [3.26, 5.24, 45.54], [1.16, 2.3, 45.5], [-5.08, 5.27, 45.53], [1.64, 10.49, 45.5], [2.8, 2.93, 45.46], [-2.38, 1.92, 45.25], [-1.56, 5.63, 45.25], [-0.06, 3.5, 45.12], [-3.88, 4.05, 45.12], [4.99, 4.06, 44.59], [-0.57, 9.4, 44.59], [0.12, 11.16, 44.42], [4.3, 8.21, 44.42], [-4.06, 8.21, 44.42], [0.12, 5.25, 44.42], [-4.75, 6.45, 44.25], [0.81, 1.1, 44.26], [0.3, 7.01, 43.72], [4.11, 6.45, 43.72], [2.62, 8.58, 43.59], [1.8, 4.88, 43.59], [6.97, 5.86, 43.41], [-2.56, 7.6, 43.4], [-0.92, 2.29, 43.35], [-3.02, 5.25, 43.35], [-0.92, 8.21, 43.34], [5.33, 5.25, 43.34], [-0.87, 4.66, 42.88], [-3.08, 2.89, 42.88], [3.48, 2.66, 42.72], [0.93, 10.8, 42.72], [2.21, 6.73, 42.28], [-6.15, 6.73, 42.28], [2.21, 3.78, 42.28], [2.21, 9.68, 42.28], [0.93, 2.66, 41.84], [-4.88, 4.89, 41.84], [5.28, 4.65, 41.68], [-0.87, 8.81, 41.68], [-3.02, 8.2, 41.21], [7.44, 5.25, 41.22], [-3.02, 2.3, 41.22], [-0.92, 5.25, 41.22], [-2.57, 5.86, 41.16], [-1.38, 1.69, 41.16], [1.8, 8.58, 40.98], [2.62, 4.88, 40.98], [4.11, 7.01, 40.84], [0.3, 6.45, 40.84], [0.81, 0.53, 40.31], [-4.76, 7.01, 40.31], [-4.06, 5.25, 40.14], [0.12, 8.21, 40.14], [4.3, 5.25, 40.14], [0.12, 2.29, 40.14], [-0.58, 4.06, 39.98], [-3.37, 3.49, 39.98], [4.48, 3.49, 39.44], [-0.07, 9.96, 39.44], [-1.56, 7.83, 39.31], [5.98, 5.62, 39.31], [-5.56, 4.64, 39.13], [1.61, 2.9, 39.13], [3.26, 8.21, 39.07], [1.16, 5.25, 39.07], [3.26, 2.29, 39.06], [-7.2, 5.26, 39.07], [3.31, 5.85, 38.61], [1.1, 7.61, 38.61], [-0.7, 1.93, 38.44], [-3.25, 5.61, 38.45], [-1.97, 9.68, 38.0], [-1.97, 3.77, 38.0], [6.38, 6.73, 38.01], [-1.97, 6.73, 38.01], [5.11, 7.85, 37.56], [-0.69, 5.61, 37.57], [-7.26, 5.85, 37.4], [-5.04, 7.61, 37.4], [1.16, 2.3, 36.94], [-5.1, 5.25, 36.94], [1.16, 8.2, 36.95], [3.26, 5.26, 36.94], [1.62, 4.64, 36.88], [2.8, 8.81, 36.88], [-2.38, 7.83, 36.7], [6.79, 5.63, 36.7], [-0.06, 9.41, 36.56], [4.48, 4.05, 36.57], [-3.37, 4.06, 36.03], [-0.57, 3.49, 36.03], [0.12, 5.25, 35.87], [-4.06, 8.21, 35.87], [4.3, 8.21, 35.87], [0.12, 11.16, 35.87], [3.61, 6.45, 35.7], [0.81, 7.01, 35.7], [0.28, 1.1, 35.17], [-4.23, 6.44, 35.15], [2.61, 2.68, 35.05], [-6.56, 4.89, 35.06], [-1.36, 5.88, 34.83], [5.78, 7.59, 34.82], [-0.95, 8.18, 34.82], [5.34, 5.26, 34.78], [-0.94, 2.31, 34.78], [-2.98, 5.25, 34.81], [-0.87, 10.57, 34.34], [-3.09, 8.76, 34.3], [3.49, 8.58, 34.18], [0.93, 4.91, 34.16], [-6.19, 6.75, 33.76], [2.24, 6.73, 33.75], [2.23, 9.7, 33.78], [2.2, 3.78, 33.74], [0.93, 8.57, 33.42], [3.49, 4.89, 33.31], [-3.03, 4.63, 33.15], [-0.83, 2.93, 33.14], [-3.03, 2.31, 32.56], [-0.85, 5.2, 32.53], [-3.04, 8.13, 32.64], [7.44, 5.26, 32.68], [5.78, 5.83, 32.57], [-1.38, 7.56, 32.53], [1.8, 2.64, 32.47], [-5.75, 4.92, 32.47], [-4.28, 6.96, 32.19], [0.34, 0.5, 32.26], [0.81, 6.52, 31.67], [3.56, 7.01, 31.72], [4.22, 5.28, 31.59], [0.11, 2.35, 31.55], [-4.03, 5.14, 31.77], [0.24, 8.25, 31.8], [-0.6, 9.87, 31.53], [4.97, 3.46, 31.44], [-4.21, 3.53, 30.95], [0.17, 4.1, 30.95], [-1.57, 1.97, 30.93], [-2.62, 5.57, 30.62], [2.82, 4.64, 30.61], [1.48, 8.89, 30.68], [3.07, 2.46, 30.6], [-7.06, 5.23, 30.53], [3.04, 8.15, 30.42], [1.27, 5.37, 30.32], [-5.08, 6.24, 29.32], [1.17, 1.6, 30.05], [5.12, 5.65, 29.9], [-1.98, 9.7, 29.79], [6.44, 6.87, 29.62], [7.71, 5.54, 29.45]], "largest_force_eV_per_A": 0.058}, "notes_on_the_results": {"warnings": ["Alone, the slab of NbFeSb has states deep in its gap, as a face that isn't fully reconstructed does. Its bare levels, the dipole and the work may therefore be far from a real surface's, and so may the line-up where the crystals hardly bond.", "Y₃Al₅O₁₂'s bare levels, and so the dipole, are those of its partly filled plane, and may be far from a real surface's. So may the line-up, where the crystals hardly bond.", "The joined cell has next to no gap in r²SCAN, so the offsets depend on how the states there are filled.", "The joined cell has rearranged, moving an atom of Nb in NbFeSb by 1.4 Å, and another search could end elsewhere.", "The crystals have begun to react or mix, and the values include that. These atoms have lost at least half of their shortest bonds to their own crystal, and are bonded to the other: 1 Nb of NbFeSb (from Fe to O) and 1 O of Y₃Al₅O₁₂ (from Al to Nb).", "Alone, the slab of Y₃Al₅O₁₂ has rearranged, moving an atom of O by 2.7 Å. Its bare levels are that slab's, and the work is measured against it.", "The joined cell is the search's own, and wasn't started again from the lower bare film, so it may not be the lowest. A lower one would have a higher work, and could have another line-up and dipole.", "The comparison with measurements had each search's own bare slabs and joined cell, so it doesn't test a work that is found this way."]}, "run_times": ["structure search with the learned potential PET-MAD and D3 (332 atoms): 1,144 s on 16 vCPUs (AMD EPYC).", "r²SCAN+rVV10 potentials and edges of a bulk crystal in our DFT code, 2 runs (3 to 80 atoms): 3 to 13 s each on 16 vCPUs (AMD EPYC).", "HSE06 band edges of a bulk crystal in our DFT code (3 atoms): 11 s on 16 vCPUs (AMD EPYC).", "HSE06 band edges of a bulk crystal in our DFT code (80 atoms): 28 s on 60 vCPUs (AMD EPYC).", "r²SCAN+rVV10 relaxation of a slab in our DFT code, 3 runs (132 to 332 atoms): 156 to 1,418 s each on 16 vCPUs (AMD EPYC, Intel Xeon).", "r²SCAN+rVV10 single point of a slab in our DFT code, 3 runs (132 to 332 atoms): 70 to 551 s each on 16 vCPUs (AMD EPYC, Intel Xeon).", "r²SCAN+rVV10 relaxation of the film that starts from the table's slab in our DFT code (200 atoms): 358 s on 16 vCPUs (Intel Xeon).", "r²SCAN+rVV10 single point of the film that starts from the table's slab in our DFT code (200 atoms): 117 s on 16 vCPUs (Intel Xeon).", "HSE06 band edges of NbFeSb, at listed points and over the zone, in our DFT code (3 atoms): 15 s on 16 vCPUs (AMD EPYC).", "HSE06 band edges of Y₃Al₅O₁₂, at listed points and over the zone, in our DFT code (80 atoms): 61 s on 16 vCPUs (AMD EPYC)."]}